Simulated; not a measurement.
{"title": "Ordered monolayers of R–SH (R = biphenyl-4-yl) on bare Au(111)", "method": "Plane-wave PAW DFT in VASP 6.6.1, at 0 K with no vibrations. rev-vdW-DF2 relaxed the structures, and r²SCAN+rVV10, optB88-vdW and BEEF-vdW are single points on those. The three vdW-DFs use VASP's recommended PAW datasets at 500 eV, and r²SCAN+rVV10 harder ones at 600 eV. The single points have real-space projectors, a dipole correction and on a metal a finer mesh of k-points than the relaxations. Smearing is Gaussian, of 0.15 eV on a metal and otherwise 0.03, and energies are extrapolated to none. At each density, rigid molecules with extended chains were packed from random starts, the learned potential PET-MAD-S with D3 relaxed and varied the best of those, and DFT relaxed the lowest few. The free molecule is the lowest of up to four conformers, with its chain extended.", "known_errors": "This kind of calculation missed our marks against measured monolayers, each of which was compared at its measured density, or else at the one with the lowest energy per molecule. For 33 layers the change of work function was off by 0.5 to 0.6 eV (69 to 87%, by the functional), mostly too negative, which is about as poor as guessing one value. Only 8 of those were measured from a clean face, and there rev-vdW-DF2 was off by 0.4 eV (56%). The tilts of 22 were off by 23° (109%), mostly too large. The thicknesses of 13 were off by 18%, and the densities of 18 by 19%, both mostly too small. The energies are unchecked. A second, harder search of 55 random layers found a packing over 0.1 eV lower for 3 of them, by up to 0.3 eV (16%). It moved their changes of work function, which depend strongly on the packing, by about 0.14 eV (12%) on average, and by up to 1.6 eV. Finer k-points moved 16 layers' energies by at most 0.02 eV (0.3% on average). The layer is a perfect crystal with at most three molecules in its cell, on a flat face. So small a cell can space the heads unevenly, which overstates a layer's crowding. A real layer has disordered chains, domains and pinholes, and may rebuild the face, as thiolates do on Cu, Ag and Au by binding adatoms. The search started from the stated form of the head, with acidic protons free to move, so another form may be lower. No barrier to forming the layer, or to its falling apart, was calculated. The energies leave out the entropy that a gas loses on binding, and any solvent, so they don't by themselves say which density forms. ", "face": {"name": "bare Au(111)", "made": "The slab was cut from the bulk crystal, with 4 atomic layers. The lowest 2 are held at the bulk's places. It keeps the lattice constants of r²SCAN+rVV10, and was relaxed again in each layer's own cell.", "caveat": "The slab lacks the real face's herringbone reconstruction."}, "molecule": {"formula": "C₁₂H₁₀S", "smiles": "Sc1ccc(cc1)c1ccccc1", "R": "biphenyl-4-yl"}, "equation": "R–SH → RS* + ½ H₂", "notation": "* marks what is on the face, and a negative energy is downhill from the clean face and the gas. A tilt is from the face's normal, and the thickness runs from the clean face's highest atom to each molecule's highest, both other than H, and is averaged over the cell's molecules. The change of work function is that of the vacuum level over the face, against that under the slab.", "layers": [{"molecules_per_nm²": 4.58, "area_per_molecule_Å²": 21.8, "molecules_in_the_cell": 2, "k_points": "6×7", "energy_of_the_equation_per_molecule_eV": {"rev-vdW-DF2": -1.05, "r²SCAN+rVV10": -1.18, "optB88-vdW": -1.29, "BEEF-vdW": -0.29}, "energy_per_area_in_rev-vdW-DF2_eV_per_nm²": -4.8, "change_of_work_function_eV": {"rev-vdW-DF2": -1.43, "r²SCAN+rVV10": -1.32, "optB88-vdW": -1.39, "BEEF-vdW": -1.19}, "work_function_of_the_clean_slab_eV": {"rev-vdW-DF2": 5.48, "r²SCAN+rVV10": 5.28, "optB88-vdW": 5.49, "BEEF-vdW": 5.37}, "tilt_of_each_tail_degrees": [31, 25], "thickness_Å": 9.7, "each_molecule's_bonds_to_the_face_Å": ["S–Au 2.45, S–Au 2.64", "S–Au 2.48, S–Au 2.57, S–Au 2.87"], "packings_relaxed_with_the_potential": 80, "DFT's_other_packings_above_it_eV_per_molecule": [0.04, 0.11]}, {"molecules_per_nm²": 3.92, "area_per_molecule_Å²": 25.5, "molecules_in_the_cell": 2, "k_points": "4×9", "energy_of_the_equation_per_molecule_eV": {"rev-vdW-DF2": -1.17, "r²SCAN+rVV10": -1.31, "optB88-vdW": -1.38, "BEEF-vdW": -0.44}, "energy_per_area_in_rev-vdW-DF2_eV_per_nm²": -4.6, "change_of_work_function_eV": {"rev-vdW-DF2": -1.37, "r²SCAN+rVV10": -1.28, "optB88-vdW": -1.33, "BEEF-vdW": -1.14}, "work_function_of_the_clean_slab_eV": {"rev-vdW-DF2": 5.49, "r²SCAN+rVV10": 5.3, "optB88-vdW": 5.51, "BEEF-vdW": 5.39}, "tilt_of_each_tail_degrees": [41, 36], "thickness_Å": 8.9, "each_molecule's_bonds_to_the_face_Å": ["S–Au 2.46, S–Au 2.48", "S–Au 2.51, S–Au 2.52"], "packings_relaxed_with_the_potential": 67, "DFT's_other_packings_above_it_eV_per_molecule": [0.03, 0.12]}, {"molecules_per_nm²": 3.43, "area_per_molecule_Å²": 29.1, "molecules_in_the_cell": 1, "k_points": "8×8", "energy_of_the_equation_per_molecule_eV": {"rev-vdW-DF2": -1.29, "r²SCAN+rVV10": -1.45, "optB88-vdW": -1.49, "BEEF-vdW": -0.56}, "energy_per_area_in_rev-vdW-DF2_eV_per_nm²": -4.4, "change_of_work_function_eV": {"rev-vdW-DF2": -1.2, "r²SCAN+rVV10": -1.12, "optB88-vdW": -1.17, "BEEF-vdW": -0.99}, "work_function_of_the_clean_slab_eV": {"rev-vdW-DF2": 5.47, "r²SCAN+rVV10": 5.28, "optB88-vdW": 5.49, "BEEF-vdW": 5.37}, "tilt_of_each_tail_degrees": [45], "thickness_Å": 8.0, "each_molecule's_bonds_to_the_face_Å": ["S–Au 2.47, S–Au 2.48"], "packings_relaxed_with_the_potential": 58}], "between_the_densities": {"molecules_per_nm²_with_the_lowest_energy_per_molecule": {"rev-vdW-DF2": 3.43, "r²SCAN+rVV10": 3.43, "optB88-vdW": 3.43, "BEEF-vdW": 3.43}, "one_density_is_within_0.05_eV_of_the_lowest_in_every_method": true, "energy_of_each_added_molecule_eV": {"from 3.43 to 3.92 per nm²": {"rev-vdW-DF2": -0.3, "r²SCAN+rVV10": -0.3, "optB88-vdW": -0.6, "BEEF-vdW": 0.4}, "from 3.92 to 4.58 per nm²": {"rev-vdW-DF2": -0.3, "r²SCAN+rVV10": -0.4, "optB88-vdW": -0.7, "BEEF-vdW": 0.6}}, "note": "An added molecule's energy is a small difference between two layers, which magnifies their errors several times."}, "structure_of_one_layer": {"molecules_per_nm²": 4.58, "cell_Å": [[5.799, 5.022, 0.0], [-2.899, 5.022, 0.0], [0.0, 0.0, 36.0]], "atoms_Å": ["Au 0.00 1.67 1.00 held", "Au -1.45 5.86 3.37 held", "Au -0.03 5.02 5.77", "Au 1.37 4.32 8.23", "Au 1.45 4.18 1.00 held", "Au 2.90 3.35 3.37 held", "Au 1.41 7.58 5.70", "Au 2.81 6.77 8.01", "Au 2.90 6.70 1.00 held", "Au 4.35 5.86 3.37 held", "Au 5.75 5.05 5.87", "Au -1.53 4.28 8.24", "Au -1.45 4.18 1.00 held", "Au 0.00 3.35 3.37 held", "Au 1.40 2.54 5.75", "Au -0.05 6.74 8.04", "Au 0.00 6.70 1.00 held", "Au 1.45 5.86 3.37 held", "Au 2.86 5.03 5.74", "Au 4.33 4.30 8.24", "Au 4.35 4.18 1.00 held", "Au 2.90 8.37 3.37 held", "Au 4.32 7.56 5.74", "Au 0.01 1.78 8.22", "S -1.25 2.92 10.25", "C -0.68 3.93 11.58", "C -0.83 5.33 11.64", "C -0.56 6.01 12.82", "C -0.16 5.34 14.00", "C 0.01 3.94 13.91", "C -0.24 3.25 12.73", "C 0.08 6.06 15.27", "C 0.39 5.35 16.46", "C 0.59 6.01 17.67", "C 0.48 7.40 17.74", "C 0.19 8.12 16.58", "C 0.00 7.46 15.36", "H -1.18 5.88 10.76", "H -0.68 7.09 12.82", "H 0.33 3.36 14.77", "H -0.12 2.17 12.69", "H 0.45 4.26 16.45", "H 0.83 5.43 18.56", "H 0.63 7.93 18.69", "H 0.11 9.21 16.61", "H -0.21 8.06 14.48", "S 0.01 8.67 10.17", "C 0.54 9.61 11.57", "C 1.69 9.19 12.24", "C 2.01 9.72 13.48", "C 1.20 10.69 14.10", "C 0.09 11.15 13.37", "C -0.24 10.64 12.12", "C 1.51 11.22 15.46", "C 0.68 12.17 16.08", "C 0.95 12.64 17.36", "C 2.06 12.17 18.07", "C 2.89 11.23 17.47", "C 2.62 10.76 16.18", "H 2.33 8.42 11.79", "H 2.92 9.35 13.97", "H -0.56 11.93 13.78", "H -1.12 11.00 11.58", "H -0.22 12.54 15.58", "H 0.28 13.37 17.82", "H 2.27 12.54 19.08", "H 3.77 10.85 18.00", "H 3.30 10.02 15.75"]}, "run_times": ["rev-vdW-DF2 relaxation of a molecule in VASP, with the learned potential PET-MAD-S choosing the steps (23 atoms): 359 s on 32 vCPUs (AMD EPYC).", "single points of a molecule in VASP, in rev-vdW-DF2, optB88-vdW, BEEF-vdW (23 atoms): 350 s on 32 vCPUs (AMD EPYC).", "single points of a molecule in VASP, in r²SCAN+rVV10 (23 atoms): 216 s on 32 vCPUs (Intel Xeon).", "rev-vdW-DF2 relaxation of a molecule in VASP, with the learned potential PET-MAD-S choosing the steps (2 atoms): 160 s on 8 vCPUs (AMD EPYC).", "single points of a molecule in VASP, in rev-vdW-DF2, optB88-vdW, BEEF-vdW (2 atoms): 206 s on 8 vCPUs (AMD EPYC).", "single points of a molecule in VASP, in r²SCAN+rVV10 (2 atoms): 183 s on 8 vCPUs (AMD EPYC).", "search over packings with the learned potential PET-MAD-S and D3, 2 runs (68 to 72 atoms): 314 to 371 s each on 32 vCPUs (Intel Xeon).", "rev-vdW-DF2 relaxation in VASP, with the learned potential PET-MAD-S choosing the steps, 6 runs (68 to 72 atoms): 1,117 to 4,163 s each on 32 vCPUs (AMD EPYC, Intel Xeon).", "rev-vdW-DF2 relaxation in VASP, with the learned potential PET-MAD-S choosing the steps, 12 runs (16 to 38 atoms): 601 to 2,113 s each on 16 vCPUs (AMD EPYC, Intel Xeon).", "single points in VASP, in rev-vdW-DF2, optB88-vdW, BEEF-vdW, 4 runs (68 to 72 atoms): 1,474 to 3,710 s each on 32 vCPUs (AMD EPYC).", "single points in VASP, in rev-vdW-DF2, optB88-vdW, BEEF-vdW, 6 runs (16 to 38 atoms): 1,517 to 2,278 s each on 16 vCPUs (AMD EPYC).", "single points in VASP, in r²SCAN+rVV10, 6 runs (16 to 72 atoms): 2,018 to 5,178 s each on 32 vCPUs (AMD EPYC, Intel Xeon).", "single points in VASP, in rev-vdW-DF2, with spin, 2 runs (68 to 72 atoms): 490 to 519 s each on 32 vCPUs (AMD EPYC).", "search over packings with the learned potential PET-MAD-S and D3 (38 atoms): 138 s on 16 vCPUs (AMD EPYC).", "single points in VASP, in rev-vdW-DF2, with spin (38 atoms): 980 s on 16 vCPUs (AMD EPYC)."]}